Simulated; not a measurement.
{"property": "nucleation of a metal on a surface: a small cluster, flat against heaped", "metal": "Mn", "atoms": 2, "substrate": "Ag(111)", "series": ["Mn clusters on Ag(111), by the number of atoms", "Clusters of 2 atoms on Ag(111), by the metal", "Clusters of 2 Mn atoms, by the substrate"], "slab": "The slab was cut from the bulk crystal, and its lowest 32 atoms are held. Its cell has 64 atoms.", "method": "Plane-wave PAW DFT, with a dipole correction, a 3×3 k-mesh and 0.15 eV of Gaussian smearing, from which the energies are extrapolated to none. r²SCAN+rVV10 (cutoff 510 eV) chose the structures. RPBE (420 eV) and PBEsol (420 eV) relaxed those again wherever they give a value, with no wider search. Each of these has its own lattice constant. In the DFT code each final energy had a search for lower electronic states with collinear spins, which doesn't try every magnetic order. There is no spin–orbit, zero-point or thermal term, and no vibrations were calculated. The free atom is in each method's lowest state, which needn't be the real atom's.", "search": "The learned potentials PET-MAD-S v1.6.0 and PET-OMat-S v1.0.0 (with D3) relaxed 200 random, grown and altered starts, and any that split or came within 4.3 Å of its periodic image was dropped. r²SCAN+rVV10 at 450 eV on a 2×2 k-mesh shifted off Γ began to relax 10 of their low structures, and went on with 6, of which 3 had the full settings. A potential also chose some of the relaxations' steps, but every structure here ends on DFT's own forces (at most 0.06 eV/Å, or 0.08 in the other relaxed methods).", "definitions": "A cluster is heaped if an atom sits on top of others, or stands over 1.2 Å above one and clearly further from the slab, so an upright one counts. Any other is called flat, and can be tilted, puckered or even three-dimensional. Either may be a saddle. One under which a bond of the slab has parted counts apart, as reacted. Reactions, alloying and defects weren't searched for. But for their difference, the energies are of the lower of flat and heaped, and a positive binding is a gain.", "known_errors": "This method missed our own marks against measurements. In r²SCAN+rVV10, dimers' binding on metals had a median error of 47% (0.09 eV; always guessing the measured median gives 34%), too strong in 6 of 14, with the right sign in 10 of 11 changes over 0.1 eV. Lone atoms' binding, nearly all on metals, had a median error of 26% (0.53 eV; always guessing the measured median gives 15%), too strong in 21 of 26, with the right sign in 48 of 62 changes over 0.1 eV. Whether the flat cluster of six is the lower gave the observed wetting in 50 of 59 pairs, and wrongly said 'wets' in 9 and 'does not wet' in 0, while guessing that metals alone are wetted gets 50. No nitride, silica or passivated face was among these. A search of twice the effort from another seed, on 25 random pairs of this sort, ended over 0.1 eV lower for 8 of 129 structures and as much higher for 1 (by at most 1.2 eV, or 11% of that one's binding against free atoms). It found 6 forms that the first hadn't, and missed 3. With a denser mesh (and a metal one layer thicker) or a wider sheet, the binding per atom of 12 clusters of four against free atoms moved by at most 0.09 eV (2%). Heaped less flat moved by at most 0.11 eV (10% of its mean size), but for one case whose new search missed the lowest heap, by 2.0 eV.", "energies_eV": {"heaped less flat, for the whole cluster (positive if flat is lower)": {"r²SCAN+rVV10": 1.42, "RPBE": 0.91}, "binding per atom, against lone adatoms": {"r²SCAN+rVV10": 0.13, "RPBE": 0.17, "PBEsol": 0.12}, "binding of the last atom, against a lone adatom": {"r²SCAN+rVV10": 0.26, "RPBE": 0.33, "PBEsol": 0.23}, "binding per atom, against free atoms": {"r²SCAN+rVV10": 2.14, "RPBE": 1.57, "PBEsol": 2.42}}, "agreement_on_the_sign": {"heaped less flat, for the whole cluster (positive if flat is lower)": "all 2 methods agree", "binding per atom, against lone adatoms": "all 3 methods agree"}, "changes_of_form": ["In PBEsol the heaped cluster became flat.", "The methods' values for the flat cluster are of unlike magnetic states, whose atoms' moments sum to 0.0 μB in r²SCAN+rVV10, 9.1 μB in RPBE and 0.0 μB in PBEsol."], "structures_in_r²SCAN+rVV10": {"surface_cell_ang": [[11.53, 0.0], [5.77, 9.99]], "flat": {"shape": "a line", "raised_atoms": 0, "distances_between_neighbours_ang": [2.77], "each_atom's_nearest_in_the_slab_ang": ["Ag 2.71, Ag 2.72, Ag 2.72", "Ag 2.71, Ag 2.71, Ag 2.73"], "heights_over_the_clean_slab's_highest_atom_but_H_ang": [2.12, 2.12], "largest_move_of_a_slab_atom_but_H_ang": 0.07, "bader_charge_e": 0.92, "atoms'_Hirshfeld_moments_muB": [4.9, -4.9], "moment_of_the_cell_muB": 0.0, "work_function_eV": 3.97, "binding_within_the_cluster_lifted_off_and_frozen_eV": 0.54, "binding_of_that_frozen_cluster_to_the_slab_eV": 3.75, "distance_to_its_periodic_image_ang": 8.8, "atoms_from_its_middle_ang": ["Mn -1.38 0.00 0.00", "Mn 1.38 0.00 0.00"], "nearest_slab_atoms_ang": ["Ag 0.00 -0.87 -2.17", "Ag 1.45 1.71 -2.11", "Ag -1.45 1.71 -2.11", "Ag -2.91 -0.83 -2.10", "Ag 2.91 -0.83 -2.10"]}, "heaped": {"shape": "a line", "raised_atoms": 1, "distances_between_neighbours_ang": [2.63], "each_atom's_nearest_in_the_slab_ang": ["Ag 4.76", "Ag 2.66, Ag 2.66, Ag 2.66"], "heights_over_the_clean_slab's_highest_atom_but_H_ang": [4.59, 2.02], "largest_move_of_a_slab_atom_but_H_ang": 0.05, "bader_charge_e": 0.68, "atoms'_Hirshfeld_moments_muB": [4.9, -4.8], "moment_of_the_cell_muB": -0.2, "work_function_eV": 3.18, "binding_within_the_cluster_lifted_off_and_frozen_eV": 0.6, "binding_of_that_frozen_cluster_to_the_slab_eV": 2.27, "distance_to_its_periodic_image_ang": 11.4, "atoms_from_its_middle_ang": ["Mn -0.01 0.27 1.29", "Mn 0.01 -0.27 -1.29"], "nearest_slab_atoms_ang": ["Ag 1.48 -1.12 -3.33", "Ag -1.47 -1.12 -3.33", "Ag 0.01 1.43 -3.33"]}}, "lone_adatom": {"binding_against_the_free_atom_eV": {"r²SCAN+rVV10": 2.02, "RPBE": 1.41, "PBEsol": 2.3}, "in_r²SCAN+rVV10": {"each_atom's_nearest_in_the_slab_ang": ["Ag 2.67, Ag 2.67, Ag 2.67"], "heights_over_the_clean_slab's_highest_atom_but_H_ang": [2.03], "largest_move_of_a_slab_atom_but_H_ang": 0.05, "bader_charge_e": 0.56, "atoms'_Hirshfeld_moments_muB": [5.0], "moment_of_the_cell_muB": 5.2, "work_function_eV": 4.0}}, "free_atom's_unpaired_electrons": {"r²SCAN+rVV10": 5.0, "RPBE": 5.0, "PBEsol": 5.0}, "clean_slab_in_r²SCAN+rVV10": {"work_function_eV": 4.53}, "run_times": ["search for a cluster's structures on the learned potential PET-MAD-S v1.6.0, 2 runs (65 to 66 atoms): 78 to 398 s each on 8 vCPUs (AMD EPYC, Intel Xeon).", "search for a cluster's structures on the learned potential PET-OMat-S v1.0.0, 2 runs (65 to 66 atoms): 69 to 132 s each on 8 vCPUs (AMD EPYC, Intel Xeon).", "r²SCAN+rVV10 points of a first look at a cluster (first steps chosen on PET-MAD-S v1.6.0, corrected to them), in the DFT code, 7 runs (65 to 66 atoms): 20 to 36 s each on one H100.", "r²SCAN+rVV10 points of a first look at a cluster (first steps chosen on PET-OMat-S v1.0.0, corrected to them), in the DFT code, 9 runs (65 to 66 atoms): 17 to 30 s each on one H100.", "r²SCAN+rVV10 points that relax a cluster (first steps chosen on PET-OMat-S v1.0.0, corrected to them), in the DFT code, 2 runs (66 atoms): 51 s each on one H100.", "r²SCAN+rVV10 points that relax a cluster, with the search for lower states (first steps chosen on PET-OMat-S v1.0.0, corrected to them), in the DFT code, 5 runs (65 to 66 atoms): 36 to 71 s each on one H100.", "RPBE points that relax a cluster, with the search for lower states (first steps chosen on PET-OMat-S v1.0.0, corrected to them), in the DFT code, 3 runs (65 to 66 atoms): 33 to 51 s each on one H100.", "PBEsol points that relax a cluster, with the search for lower states (first steps chosen on PET-OMat-S v1.0.0, corrected to them), in the DFT code, 3 runs (65 to 66 atoms): 26 to 73 s each on one H100.", "r²SCAN+rVV10 single points of a cluster lifted off its slab, with the search for lower states, in the DFT code, 2 runs (2 atoms): 13 to 14 s each on one H100.", "r²SCAN+rVV10 relaxation of a bulk metal in the DFT code (1 atoms): 8 s on 8 vCPUs (AMD EPYC).", "r²SCAN+rVV10 relaxation of a clean slab (64 atoms): 332 s on 16 vCPUs (AMD EPYC).", "test of whether clusters break a slab's bonds, on the learned potential PET-MAD-S v1.6.0 (68 atoms): 222 s on 4 vCPUs (AMD EPYC).", "test of whether clusters break a slab's bonds, on the learned potential PET-OMat-S v1.0.0 (68 atoms): 56 s on 4 vCPUs (AMD EPYC).", "r²SCAN+rVV10 points that relax a cluster (first steps chosen on PET-MAD-S v1.6.0, corrected to them), in the DFT code (65 atoms): 24 s on one H100.", "RPBE relaxation of a bulk metal in the DFT code (1 atoms): 8 s on 8 vCPUs (AMD EPYC).", "RPBE relaxation of a clean slab, 2 runs (64 atoms): 20 to 197 s each on 16 vCPUs (AMD EPYC).", "PBEsol relaxation of a bulk metal in the DFT code (1 atoms): 8 s on 8 vCPUs (AMD EPYC).", "PBEsol relaxation of a clean slab, 2 runs (64 atoms): 19 to 202 s each on 16 vCPUs (AMD EPYC).", "r²SCAN+rVV10 single point of a clean slab, with the search for lower states, in the DFT code (64 atoms): 407 s on 16 vCPUs (AMD EPYC).", "r²SCAN+rVV10 states of a free atom in the DFT code (1 atoms): 39 s on 8 vCPUs (AMD EPYC).", "RPBE single point of a clean slab, with the search for lower states, in the DFT code (64 atoms): 211 s on 16 vCPUs (AMD EPYC).", "RPBE states of a free atom in the DFT code (1 atoms): 13 s on 8 vCPUs (AMD EPYC).", "PBEsol single point of a clean slab, with the search for lower states, in the DFT code (64 atoms): 175 s on 16 vCPUs (AMD EPYC).", "PBEsol states of a free atom in the DFT code (1 atoms): 10 s on 8 vCPUs (AMD EPYC)."]}